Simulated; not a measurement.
{"formula": "AcNb6Cl18", "space_group": "R-3", "property": "band gap", "method": {"name": "HSE06, without phonons or spin–orbit coupling, but for the values that name the coupling", "program": "dft", "known_error": "We have no test on such magnets, and in our tests on 44 magnetic insulators of 3d metals HSE06 missed the measured gap by 0.7 eV on average."}, "notes": ["The least direct gap is taken within one spin.", "That is with the moments along c, and is only an estimate, since a magnet's band edges may be other states in the two methods.", "Coordinates of k are in the reciprocal axes of the conventional cell.", "The remaining notes are on the crystal's structure and ground state.", "r²SCAN+rVV10 can choose the wrong magnetic order, or give one to a crystal that really has none."], "structure": {"cell": {"a": 9.339, "c": 26.01}, "sites": [["Ac", "3a", 0, 0, 0], ["Nb", "18f", 0.0304, 0.1956, 0.5464], ["Cl", "18f", 0.0452, 0.2728, 0.9366], ["Cl", "18f", 0.0352, 0.2264, 0.3923], ["Cl", "18f", 0.0716, 0.2484, 0.1667]], "relaxed_in": "r²SCAN+rVV10", "starting_structure": "a guess, made by putting other elements into another crystal's structure, and relaxing or resizing it with learned potentials"}, "values": {"band_gap_eV": 0.67, "gap_type": "between opposite spins", "valence_top_at": "zone-boundary point k = (0, 0, 1.5)", "conduction_bottom_at": "zone-boundary point k = (0.5, 0, 0.5)", "least_direct_gap_eV": 1.43, "least_direct_gap_at": "zone-boundary point k = (0, 0, 1.5)", "band_gap_with_spin_orbit_eV": 0.67}, "ground_state": {"method": "r²SCAN+rVV10", "program": "dft", "energy_above_hull_meV_per_atom": 29, "band_gap_eV": 0.25, "band_gap_with_spin_orbit_eV": 0.25, "magnetic_order": "ferromagnetic", "kind_of_order_is_decided_in_this_method": false}, "notes_on_the_results": {"notes": ["The valence top is in the majority spin, and the conduction bottom in the other.", "Spin–orbit coupling doesn't change the gap in r²SCAN+rVV10 on this structure, and so is taken not to change HSE06's."]}, "run_times": {"this_property": ["HSE06 single point with band energies, 2 runs (25 atoms, 9 k-points, spin-polarised): 89 s (bands at 2 k-points) and 96 s (bands at 4 k-points) on 32 vCPUs (Intel Xeon).", "PBEsol+U single point (25 atoms, 9 k-points, spin-polarised): 98 s on 4 vCPUs (Intel Xeon).", "PBEsol+U single point (25 atoms, 9 k-points, spin-polarised): 63 s on 16 vCPUs (Intel Xeon).", "HSE06 single point (25 atoms, 9 k-points, spin-polarised): 63 s on 32 vCPUs (Intel Xeon).", "Together these used 2.6 vCPU-hours."]}}